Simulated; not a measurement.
{"formula": "La3Rh2Ga3", "space_group": "P-62m", "property": "Bader charges", "method": {"name": "r²SCAN, with Bader's analysis of the density", "program": "our DFT code", "known_error": "In our tests on over 100 crystals, our DFT code's and VASP's mean charges of an element differed by 0.01 e in the median, and by about 0.3 e at most, in perchlorates, where our DFT code's match a calculation with all the electrons."}, "notes": ["A Bader charge is not an oxidation state: in a salt it's usually smaller, and in an alloy it also counts how the atoms share the space.", "Our own script averages the atoms' charges, and gives any maximum of the density on a bond between two like atoms of a non-metal or metalloid to those atoms.", "Electrons between the atoms, as in an electride, count as an atom's unless the density has a maximum there."], "caution": "The crystal's structure or ground state is in some doubt; see the notes after the results.", "structure": {"cell": {"a": 7.468, "c": 4.106}, "sites": [["La", "3f", 0.3582, 0, 0], ["Rh", "2d", "1/3", "2/3", 0.5], ["Ga", "3g", 0.6811, 0, 0.5]], "relaxed_in": "r²SCAN", "starting_structure": "a guess, made by putting other elements into a known structure and scaling its cell"}, "values": {"mean_charges_e": {"La": 1.43, "Rh": -1.27, "Ga": -0.59}, "mean_basin_volumes_Å3": {"La": 23.8, "Rh": 24.3, "Ga": 26.2}}, "ground_state": {"method": "r²SCAN", "program": "our DFT code", "energy_above_hull_meV_per_atom": 139, "magnetic_order": "none"}, "notes_on_the_results": {"notes": ["The remaining notes are on the crystal's structure and ground state.", "The crystal's relaxation moved far from the starting structure."]}, "run_times": {"this_property": ["Our DFT code, r²SCAN single point with Bader charges (8 atoms, 588 k-points): 60 s on 4 vCPUs (Intel Xeon)."]}}